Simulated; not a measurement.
{"reaction": "In(CH3)3 + HCl → In(CH3)2Cl + CH4", "what": "Protolysis in the gas: the Cl of HCl takes the place of CH3 on In, and that leaves with its H.", "about": "One reaction of two uncharged molecules in the gas. The first is a precursor for atomic layer or chemical vapour deposition, a fragment of one or the product of its earlier exchanges, and the other a co-reactant, etchant, by-product or radical that it may meet. Such reactions run where doses overlap, and are only analogues of those on a surface. The reaction was listed by rule, so the same pair may react faster in another way, and its molecules may never have been made. Each is taken as a monomer, though some, such as BH3 and many of Al's, dimerise. Formulas show which atoms are joined, and no multiple bonds.", "method": {"program": "PySCF 2.15.1, in Gaussian basis sets with density fitting. Elements beyond Kr have scalar-relativistic core potentials, and lighter ones no relativity.", "search": "The learned potential OrbMol-v2 searched each molecule's shapes, conformers and spins. It sought the path from random guesses with the bonds half made, and by drawing the free molecules together, and followed each saddle down on both sides. Isomers of one complex are taken to interconvert freely.", "structures": "The lowest few forms of each molecule and the lowest path's saddles were relaxed in ωB97X-D3(BJ), in def2-TZVP with def2-SVP on C and H. So were that path's intermediates, and the reactants' complex and the deepest one where the potential binds them by over 34 kJ/mol, in one whole spin. That functional also gave the harmonic vibrations (by finite differences), the dipoles, the Mayer bond orders and the Hirshfeld charges, whose free atoms are spherical, spin-restricted Hartree–Fock ones.", "energies": "Single points on those structures in def2-TZVPD, with no counterpoise correction. ωB97M-V is the main method, and each molecule has the spin that is lowest in it. Open shells are unrestricted, and so is a singlet saddle, pair's complex or molecule with a partly filled d shell, where ωB97X-D3(BJ) finds that lower. Those states were tested for stability only in that functional, from which the others start. The d⁰ molecules of Cr, Ru and Os were tested too, unless a doubt says otherwise, but are taken as open shells only where all four functionals prefer that by 8 kJ/mol or more, since exact exchange favours it. Other singlet molecules are restricted and untested. r²SCAN has no exact exchange, and usually puts barriers too low. Spin–orbit coupling is left out, but for the levels of free O, OH and halogen atoms, which are from separate first-order PBE0 runs in our DFT code.", "CCSD(T)": "On restricted Hartree–Fock orbitals with a frozen core, in def2-TZVPP, plus MP2's change on going to def2-QZVPP. It isn't extrapolated to a complete basis. Transition metals' outer s and p shells, and the d shells of Ga to Br and In to I, are correlated in these valence bases with no counterpoise correction, which overbinds their saddles and complexes (by up to 26 kJ/mol, or 39%, in a few tests in MP2).", "thermal_terms": "Ideal gases at 1 bar, of rigid rotors with unscaled harmonic vibrations, each in one conformer. The entropy of modes under about 100 cm⁻¹ is damped by Grimme's formula. All the methods share these terms.", "rates": "Transition-state theory from the free reactants over each saddle, with Eckart's tunnelling. That is in series with their meeting, as hard spheres 5 Å across, and with the products' parting, by detailed balance with such a meeting (or for a single product, with its falling apart at kT/h). They're forward rates, in the limit of high pressure, with any complex in a steady state. An error of 10 kJ/mol changes one eightfold at 300 °C. The shared entropies' error can be tenfold too, and isn't in the spread."}, "known_errors": ["Against measurements on small molecules, ωB97M-V missed three of our five marks. Its reaction enthalpies are off by 7 kJ/mol on average (8%) in 27 cases with no transition metal, which passed, and by 20 (24%) in 14 with one, which missed. Its 16 rates of abstraction are off threefold on average, which passed. Its 12 other rates are off twentyfold, and their changes between like cases by 106%, which missed. The worst are its only two of transition metals: Ti(NMe2)4 with NH3 is ten million times too slow, for no known reason, and Fe(CO)4 with H2, which changes spin, 20,000 times too fast. Its 20 activation energies are off by 7 kJ/mol (42%), which missed. In that order CCSD(T), which lacks that Ti case, is off by 6%, 16%, elevenfold, eightfold and 21%. Four more cases have no calculated rate. Nearly all the rates are of silanes and germanes, and none is of Mo, W, Ru, Rh or Ir, nor of an exchange between centres, a silylation, an addition to an oxo or a transfer of O.", "In 47 random cases with a rate, most of them small, a separate search from other random starts gave one over ten times higher in 1 (2%), by 300,000 times, and over ten times lower in 2.", "DFT refines only the potential's lowest saddle for a stage, unless that fails. "], "molecules": {"In(CH3)3": {"spin": "singlet", "reacting_bonds": ["In–C 2.15 Å, order 1.03"], "charges_e": ["In +0.60"], "dipole_D": 0.01, "symmetry_number": 6}, "HCl": {"spin": "singlet", "reacting_bonds": ["H–Cl 1.28 Å, order 0.99"], "dipole_D": 1.26, "symmetry_number": 1}, "In(CH3)2Cl": {"spin": "singlet", "reacting_bonds": ["In–Cl 2.36 Å, order 0.92"], "charges_e": ["In +0.62"], "dipole_D": 3.84, "symmetry_number": 2}, "CH4": {"spin": "singlet", "reacting_bonds": ["H–C 1.10 Å, order 1.00"], "dipole_D": 0.0, "symmetry_number": 12}}, "reaction_enthalpy_at_298_K_kJ_mol": {"ωB97M-V": -162.7, "PW6B95-D3(BJ)": -169.6, "PBE0-D3(BJ)": -164.9, "r²SCAN-D4": -171.5, "CCSD(T)": -160.5, "range": "11.0 kJ/mol, 7% of their mean size", "signs": "agree"}, "of_which_zero_point_kJ_mol": 12.4, "reaction_entropy_at_298_K_J_mol_K": -16.7, "ωB97M-V_reaction_free_energy_at_1_bar_kJ_mol": {"100 °C": -156.7, "200 °C": -155.2, "300 °C": -153.4, "400 °C": -151.5}, "paths": [{"whole_spin": "singlet", "tries": 128, "path": "The lowest found. A lower one may exist.", "stages": [{"saddle_between": "the reactants' complex and the products' complex, by descents on the potential, whose saddle is like this one", "imaginary_mode_cm-1": "740i", "enthalpy_over_the_free_reactants_at_298_K_kJ_mol": {"ωB97M-V": 10.6, "PW6B95-D3(BJ)": 7.4, "PBE0-D3(BJ)": -2.7, "r²SCAN-D4": -11.7, "CCSD(T)": 9.9, "range": "22.3 kJ/mol, 264% of their mean size", "signs": "differ"}, "of_which_zero_point_kJ_mol": 1.9, "entropy_at_298_K_J_mol_K": -145.6, "parting": ["In–C 2.29 Å, order 0.70", "H–Cl 1.44 Å, order 0.63"], "forming": ["In–Cl 2.76 Å, order 0.33", "H–C 1.62 Å, order 0.26"], "charge_on_the_first_reactants_atoms_e": 0.08, "structure_Å": "In 0.00 0.00 0.00; C 0.34 -2.09 0.23; H -0.36 -2.69 -0.36; H 0.23 -2.35 1.29; H 1.37 -2.35 -0.08; C -0.82 1.27 -1.50; H -1.66 0.79 -2.02; H -0.05 1.52 -2.26; H -1.16 2.20 -1.04; C 1.36 1.16 1.43; H 2.03 1.50 0.61; H 1.94 0.47 2.07; H 1.16 2.08 2.00; Cl -1.55 0.66 2.19; H -0.18 0.99 1.90"}]}], "rates": {"°C": [100, 200, 300, 400], "log10_rate_constant_cm3_per_molecule_and_s": {"ωB97M-V": [-15.4, -15.0, -14.7, -14.4], "PW6B95-D3(BJ)": [-14.9, -14.6, -14.4, -14.2], "PBE0-D3(BJ)": [-13.6, -13.6, -13.5, -13.5], "r²SCAN-D4": [-12.4, -12.6, -12.7, -12.8], "CCSD(T)": [-15.3, -14.9, -14.6, -14.4], "range": [3.0, 2.4, 2.0, 1.6]}, "ωB97M-V_log10_chance_per_collision": [-6.0, -5.6, -5.4, -5.2], "ωB97M-V_limited_at_300_°C_by": "a saddle", "ωB97M-V_tunnelling_factor_at_the_highest_saddle": [1.4, 1.2, 1.2, 1.1]}, "run_times": ["search over shapes, conformers and spins, with the learned potential OrbMol-v2, 4 runs (2 to 13 atoms): 9 to 24 s each on 4 vCPUs (AMD EPYC, Intel Xeon).", "ωB97X-D3(BJ) relaxations and vibrations, and single points in four functionals, in PySCF, 4 runs (2 to 13 atoms): 8 to 356 s each on 4 vCPUs (AMD EPYC).", "search for a reaction's path, with the learned potential OrbMol-v2, 2 runs (15 atoms): 245 to 326 s each on 16 vCPUs (AMD EPYC).", "ωB97X-D3(BJ) saddle search and vibrations, and single points in four functionals, in PySCF (15 atoms): 467 s on 8 vCPUs (AMD EPYC).", "CCSD(T) in a triple-zeta basis, and MP2 in that and a quadruple-zeta one, in PySCF (15 atoms): 918 s on 16 vCPUs (AMD EPYC).", "CCSD(T) in a triple-zeta basis, and MP2 in that and a quadruple-zeta one, in PySCF, 2 runs (10 to 13 atoms): 387 to 517 s each on 8 vCPUs (AMD EPYC).", "CCSD(T) in a triple-zeta basis, and MP2 in that and a quadruple-zeta one, in PySCF, 2 runs (2 to 5 atoms): 4 to 7 s each on 4 vCPUs (AMD EPYC)."]}